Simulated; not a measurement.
{"title": "Diffusion of In through IrO₂, as an interstitial", "series": ["Guests in IrO₂, between the sites", "In in conducting borides, oxides and phosphides, between the sites"], "method": "Plane-wave PAW DFT in our DFT code, in a neutral periodic cell of the ideal crystal, of fixed size, at 0 K, with no zero-point energy or spin–orbit coupling. The learned potential PET-MAD-S 1.6 proposed starting structures, and gives none of the values. r²SCAN relaxed them with quicker settings: a 2×2×2 k-mesh, a smearing of 0.2 eV, coarser grids, larger cores for a host's late metals, and plane waves that fade out around 390 eV. r²SCAN's energies are single points at those structures, on a 5×5×5 mesh (interpolated from a coarser one) with that cutoff at 570 eV and a search for lower electronic and magnetic states, and are extrapolated from a smearing of 0.1 eV to none. PBEsol, RPBE and optB86b-vdW gave single points on the coarse mesh, with spin only where r²SCAN has moments and with those structures stretched to each one's own lattice, and take r²SCAN's correction for the mesh.", "search": "The potential found 9 forms and tried 20 paths between them. r²SCAN then made 12 relaxations, screened the saddles that could matter by single points, and made 2 climbing-image elastic bands, from bent starts. No saddle's vibrations were calculated. The search lets the guest push out a host atom that stays near, but adds no other defect to the ideal crystal. This is diffusion through the perfect lattice, while in a real film grain boundaries are often much faster.", "definitions": "The migration barrier is the highest saddle of the lowest path found on which the guest can travel without end, over the defect's lowest form. The highest saddle over the guest's own element is the solution energy plus the barrier. The guest comes from body-centred tetragonal In. A relaxation volume is by how much the defect would swell the crystal at a fixed shape (which the bulk modulus also assumes), and directions are on the conventional cell's three axes.", "known_errors": "Interstitials' barriers in compounds haven't been checked against measurements. In tests, a final mesh 1.6 times as dense moved 9 barriers by 0.01 eV on average (0.4% of their size, and 0.03 eV at most), and 21 vacancies' formation energies by 0.03 eV on average (1.4% of their size, and 0.13 eV at most). Cells of twice the size moved 14 barriers by 0.09 eV on average (3.0% of their size, and 0.39 eV at most), and 12 vacancies' formation energies by 0.07 eV on average (2.3% of their size, and 0.29 eV at most). VASP in our DFT code's place moved 7 barriers by 0.01 eV on average (0.3% of their size, and 0.02 eV at most), and 4 vacancies' formation energies by 0.01 eV on average (0.3% of their size, and 0.02 eV at most). The search can miss a lower path or form. Of 53 routes that a test searched again, twice as hard and with other potentials, 4 ended with a saddle or a resting form over 0.1 eV lower, and 2 with one that much higher, by up to 23% of the barrier. ", "doubts": ["Some of these results are doubtful; see the notes after them."], "host": {"name": "IrO₂", "structure": "rutile", "space_group": "P4_2/mnm (136)", "r²SCAN lattice constants, Å": [4.488, 4.488, 3.161], "r²SCAN bulk modulus, GPa": 305, "supercell": "144 sites, at least 12.69 Å from their images", "formation energy, eV per atom": {"r²SCAN": -0.95, "PBEsol": -0.88, "RPBE": -0.61, "optB86b-vdW": -0.95}, "r²SCAN mean Bader charges, e": {"Ir": 1.86, "O": -0.93}, "r²SCAN chemical potentials, in eV from the pure elements'": {"Ir-rich": {"Ir": 0.0, "O": -1.43}, "O-rich": {"Ir": -2.86, "O": 0.0}}}, "values": {"migration barrier, eV": {"r²SCAN": 0.08, "PBEsol": 0.01, "RPBE": 0.02, "optB86b-vdW": 0.01}, "solution energy, eV": {"r²SCAN": 4.07, "PBEsol": 4.73, "RPBE": 4.54, "optB86b-vdW": 4.51}, "highest saddle over the guest's own element, eV": {"r²SCAN": 4.14, "PBEsol": 4.74, "RPBE": 4.55, "optB86b-vdW": 4.52}, "directions": "That barrier is for travel along [0 0 1] or any equivalent.", "migration barrier in all three dimensions, eV": {"r²SCAN": 1.41, "PBEsol": 1.31, "RPBE": 1.16, "optB86b-vdW": 1.28}, "agreement": "r²SCAN, PBEsol, RPBE and optB86b-vdW put the migration barrier from 0.01 to 0.08 eV, a spread of 88% of r²SCAN's value."}, "rates": {"about": "Each is log₁₀ of a rate in s⁻¹, as ν exp(−E/kT) with that functional's energy. ν is 1.2 THz, the frequency in a sine-shaped well of the limiting hop's r²SCAN height, length and mass. That leaves out the entropy and the number of equivalent hops, which can add two or more decades, and an error of 0.1 eV is 0.75 decades at 400 °C. Where the barrier is under a few kT, this law doesn't hold.", "one interstitial's passages over the highest saddle": {"100 °C": {"r²SCAN": 11.0, "PBEsol": 12.0, "RPBE": 11.8, "optB86b-vdW": 11.9}, "400 °C": {"r²SCAN": 11.5, "PBEsol": 12.0, "RPBE": 11.9, "optB86b-vdW": 12.0}, "800 °C": {"r²SCAN": 11.7, "PBEsol": 12.0, "RPBE": 12.0, "optB86b-vdW": 12.0}}}, "the lowest form, in r²SCAN": {"form": "The guest lies off the sites, 1.63 Å from the nearest.", "guest's nearest atoms' distances, Å": {"O": [2.05, 2.05, 2.28, 2.28, 2.28, 2.28], "Ir": [2.49, 2.49]}, "guest's Bader charge, e": 1.85, "guest's Bader volume, Å³": 9.9, "guest's moment, μB": 0.0, "relaxation volume, Å³": 16.7, "atoms around the guest (x y z from it, Å)": "O 1.18 1.68 0.00; O -1.18 -1.68 0.00; O 1.41 -0.86 1.57; O -1.41 0.86 1.57; O 1.41 -0.86 -1.57; O -1.41 0.86 -1.57; Ir 2.49 0.01 0.00; Ir -2.49 -0.01 0.00; Ir 0.04 2.34 1.61; Ir -0.04 -2.34 1.61; Ir 0.04 2.34 -1.61; Ir -0.04 -2.34 -1.61; O -0.82 3.16 0.00; O 0.82 -3.16 0.00"}, "the highest saddle, in r²SCAN": {"on a hop in which": "the guest moves 1.58 Å", "guest's nearest atoms' distances, Å": {"O": [2.1, 2.1, 2.1, 2.1], "Ir": [2.56, 2.56, 2.56, 2.56]}, "guest's Bader charge, e": 1.76, "guest's Bader volume, Å³": 10.5, "guest's moment, μB": 0.0, "relaxation volume, Å³": 17.1, "atoms around the guest (x y z from it, Å)": "O -1.07 -1.60 -0.82; O 1.07 1.60 -0.82; O -1.60 1.06 0.85; O 1.60 -1.06 0.85; Ir 2.43 -0.02 -0.81; Ir -2.43 0.02 -0.81; Ir 0.02 2.42 0.84; Ir -0.03 -2.42 0.84; O -1.40 0.87 -2.35; O 1.40 -0.87 -2.35; O 0.87 1.40 2.38; O -0.87 -1.40 2.38; Ir 0.00 2.30 -2.38; Ir 0.00 -2.30 -2.38; Ir 2.30 0.00 2.41; Ir -2.30 0.00 2.41; O -0.83 3.19 -0.79; O 0.83 -3.19 -0.79; O 3.19 0.83 0.81; O -3.19 -0.83 0.81"}, "path": {"about": "Energies here are r²SCAN's with the quicker settings, over form A, which is the lowest with the final ones. These hops can be repeated without end, and each round advances the guest by 1.58 Å along [0 0 1] on average.", "forms": {"A": {"energy, eV": 0.0, "form": "The guest lies off the sites, 1.63 Å from the nearest."}}, "hops": [{"from": "A", "to": "A", "in which": "the guest moves 1.58 Å", "top, eV": 0.08}]}, "notes_on_the_results": {"doubts": ["The final run for another saddle fell 0.23 eV into another electronic or magnetic state, and the atoms weren't relaxed again.", "In at least one method the saddle hardly lies above the resting form, or lies below it, so that method's barrier is too small to resolve at these structures."]}, "run_times": ["r²SCAN relaxation of the perfect supercell, in our DFT code (144 atoms): 59 s on 16 vCPUs (AMD EPYC).", "r²SCAN single points at the full cutoff, on the fine mesh with a search for lower electronic states, and on the coarse mesh, in our DFT code (144 atoms): 539 s on 32 vCPUs (AMD EPYC).", "single points in PBEsol, RPBE, optB86b-vdW, in our DFT code (144 atoms): 159 s on 8 vCPUs (AMD EPYC).", "relaxations of a reference crystal or molecule in each functional, in our DFT code, 8 runs (1 to 6 atoms): 8 to 46 s each on 8 vCPUs (AMD EPYC, AMD EPYC 9755, Intel Xeon 6975P-C).", "a search for forms and paths with the learned potential PET-MAD-S 1.6, which only proposes structures (145 atoms): 892 s on 8 vCPUs (AMD EPYC).", "a stretch of the search for the lowest path, which is many r²SCAN relaxations and elastic bands, in our DFT code (145 atoms): 137 s on one H100.", "r²SCAN single points at the full cutoff, on the fine mesh with a search for lower electronic states, and on the coarse mesh, in our DFT code, 3 runs (145 atoms): 50 to 98 s each on one H100.", "single points in PBEsol, RPBE, optB86b-vdW, in our DFT code (145 atoms): 70 s on one H100."]}